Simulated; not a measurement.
{"formula": "Hf2S3", "space_group": "Cc", "property": "plasma frequency and Fermi velocity", "method": {"name": "r²SCAN", "program": "The DFT code and BoltzTraP2 26.3.1", "known_error": "In our tests on 28 metals, its plasma frequencies missed the measured ones by 13% in the median and were mostly too high, most of all in the magnets Fe and FeSn, at 1.7 and 2.6 times the measured."}, "notes": ["BoltzTraP2 interpolated the bands from 418 irreducible k-points. The sums over the Fermi surface are at 300 K, without spin–orbit coupling. The plasma frequency is Drude's, unscreened. All electrons are taken to have one mean free path λ, which isn't calculated. Correlations that make electrons heavier are left out."], "values": {"plasma_frequency_eV": 3.16, "rms_fermi_velocity_1e5_m_per_s": 4.31, "resistivity_times_mean_free_path_1e-16_ohm_m2": 21.7, "lowest_plasma_frequency_eV": 1.2, "highest_plasma_frequency_eV": 3.83, "resistivity_times_mean_free_path_along_best_axis_1e-16_ohm_m2": 15.3, "resistivity_times_mean_free_path_along_worst_axis_1e-16_ohm_m2": 127}, "structure": {"cell": {"a": 10.721, "b": 6.182, "c": 12.546, "beta": 106.37}, "sites": [["Hf", "4a", 0, 0.0844, 0], ["Hf", "4a", 0.0916, 0.0839, 0.2708], ["Hf", "4a", 0.1708, 0.4206, 0.5049], ["Hf", "4a", 0.3439, 0.0884, 0.0058], ["S", "4a", 0.0484, 0.4125, 0.1335], ["S", "4a", 0.132, 0.2579, 0.8782], ["S", "4a", 0.2104, 0.0806, 0.6277], ["S", "4a", 0.2984, 0.2501, 0.3782], ["S", "4a", 0.3824, 0.4185, 0.1339], ["S", "4a", 0.458, 0.2424, 0.8764]], "relaxed_in": "r²SCAN", "starting_structure": "a guess, made by putting other elements into another crystal's structure, and relaxing or resizing it with learned potentials"}, "ground_state": {"method": "r²SCAN", "program": "dft", "energy_above_hull_meV_per_atom": 3, "magnetic_order": "none"}, "notes_on_the_results": {"notes": ["The plasma frequency is 3.83 eV along b, 3.73 along a and 1.20 normal to the ab plane, with a root mean square of 3.16. On their own k-mesh, these sums have 0.41 states per eV and atom at the Fermi level.", "The resistivity times λ is 15.3 × 10⁻¹⁶ Ω m² along a, 15.3 along b and 127 normal to the ab plane, with a harmonic mean of 21.7."]}, "run_times": {"this_property": ["r²SCAN single point with band energies, 5 runs (20 atoms, 144 k-points): from 47 s (bands at 57 k-points) to 2.2 min (bands at 320 k-points) on 16 vCPUs (AMD EPYC), summing to 8.1 min.", "BoltzTraP2, band interpolation and Boltzmann transport, 3 runs (20 atoms, 6 bands): from 3 s (57 irreducible k-points) to 3 s (418 irreducible k-points) on 4 vCPUs, summing to 9 s.", "Together these used 2.2 vCPU-hours."]}}